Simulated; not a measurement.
{"title": "Diffusion of P through AuAl₂, as an interstitial", "series": ["Light impurities in AuAl₂, between the sites", "P in intermetallic compounds, between the sites"], "method": "Plane-wave PAW DFT in VASP 6.6.1, in a neutral periodic cell of the ideal crystal, of fixed size, with no spin–orbit coupling. The supercells have no spin, though PBEsol tested the guest's main structures for a moment. The learned potentials PET-MAD-S 1.6 and PET-OMat-S 1.0 proposed structures and shaped the optimiser's steps, and give none of the values. r²SCAN relaxed them with quicker settings: a coarse 2×2×2 k-mesh, a smearing of 0.2 eV, a cutoff of 400 eV, and softer PAW datasets, some with fewer semicore shells. Those also gave the guest's force constants, by central differences with the host held still. Its final energies are single points at 500 eV, with the recommended or harder datasets, on a 5×5×5 mesh in the coarse mesh's density (Harris's energy), extrapolated from a smearing of 0.1 eV to none. For those each structure was given any symmetry that it had within 0.1 Å, and stretched to those datasets' lattice, which was relaxed at 800 eV. r²SCAN+rVV10, PBEsol and RPBE gave single points at those structures on the coarse mesh, stretched to each one's own lattice (for r²SCAN+rVV10 only to first order, by the pressure), and take r²SCAN's correction for the mesh and its force constants. Each relaxed its own gases and elements.", "search": "Between them the potentials found 16 forms and tried 135 paths. r²SCAN's runs on those that could matter numbered 22 for single points, 4 for relaxations and 3 for searches for saddles. Each new saddle that converged was followed down to its ends. Twenty random cases were searched again, harder and from another seed but with the same potentials. They gave no path that was over 0.02 eV (1%) lower. The guest may push out a host atom that stays near, but the crystal has no other defect. In a real film, grain boundaries are often much faster than the lattice.", "definitions": "A migration barrier is the highest saddle of the lowest path found on which the guest can travel without end in those directions, over its lowest form. Directions are on the conventional cell's three axes. The diffusivity is a lone interstitial's, from harmonic transition-state theory for each hop found, summed over the crystal's network of them. It counts only the guest's own vibrations, and leaves out the host's, tunnelling, recrossing, expansion, melting and changes of phase. The theory fails where a barrier is under a few kT, and an error of 0.1 eV is 0.75 decades at 400 °C. The activation energy and D₀ are those of the tangent to ln D against 1/kT. The permeability is the interstitials' steady flux times a film's thickness, with 1 bar of each named gas on one side and no guest on the other. It assumes a dilute solution, surfaces in equilibrium with the gases, and that no compound of the guest forms, so under a reactive gas it's only a coefficient, to be scaled down to the guest's real activity. A relaxation volume is the defect's swelling of the crystal at a fixed shape: the rise in the cell's pressure times its volume, over the bulk modulus for an even scaling of the perfect crystal. A free crystal's can differ much where the crystal is anisotropic or its atoms shift under pressure, and a small one even in sign. The strain energy is roughly what the even swelling would release, and hasn't been taken off.", "known_errors": "We found no sound measurement for this sort of guest and host, so these values are unchecked. In tests, a still finer mesh moved barriers by up to 0.04 eV (3%) in eight cases, harder datasets at 600 eV by up to 0.01 eV (1%) in six, and a self-consistent density by as much in five. The fine mesh's own correction can be 0.2 eV (about 10%), so the path that the coarse one chose may not be quite the lowest. The cell's size wasn't tested. Relaxation volumes come from the coarse mesh, and were up to 12% off for five interstitials, and probably about 20% for copper's vacancy, though one doubtful test gave 50%. A hop that seemed to lie well under the highest had only one single point, which can miss its top.", "doubts": ["Some of these results are doubtful; see the notes after them."], "host": {"name": "AuAl₂", "structure": "fluorite", "space_group": "Fm-3m (225)", "r²SCAN lattice constants, Å": [6.005, 6.005, 6.005], "r²SCAN bulk modulus, under a uniform stretch with no relaxation, GPa": 119, "supercell": "96 sites, about 12 Å or more from their images", "formation energy, eV per atom": {"r²SCAN": -0.49, "r²SCAN+rVV10": -0.47, "PBEsol": -0.46, "RPBE": -0.42}, "r²SCAN mean Bader charges, e": {"Au": -3.61, "Al": 1.81}}, "traps": "In r²SCAN, the Al vacancy binds this guest by 2.34 eV. In r²SCAN, the Au vacancy binds this guest by 3.89 eV. With vacancies in equilibrium, r²SCAN has at most about 10^-5 of the guests as interstitials at 400 °C. So a measured diffusivity would be that much lower, unless the guest moves faster with vacancies, which wasn't calculated. Such traps lower the effective diffusivity, but not the steady permeation by interstitials.", "values": {"migration barrier in all three dimensions, eV": {"static": {"r²SCAN": 1.11, "r²SCAN+rVV10": 1.17, "PBEsol": 1.05, "RPBE": 0.82}, "with zero-point energies": {"r²SCAN": 1.11, "r²SCAN+rVV10": 1.17, "PBEsol": 1.05, "RPBE": 0.82}}, "agreement": "r²SCAN, r²SCAN+rVV10, PBEsol and RPBE put the lowest static barrier from 0.82 to 1.17 eV, a spread of 32% of r²SCAN's value.", "diffusivity": {"log₁₀ D, with D in m²/s": {"100 °C": {"r²SCAN": -21.5, "r²SCAN+rVV10": -22.4, "PBEsol": -20.8, "RPBE": -17.7}, "400 °C": {"r²SCAN": -14.8, "r²SCAN+rVV10": -15.4, "PBEsol": -14.5, "RPBE": -12.7}, "800 °C": {"r²SCAN": -11.7, "r²SCAN+rVV10": -12.1, "PBEsol": -11.5, "RPBE": -10.4}}, "activation energy at 400 °C, eV": {"r²SCAN": 1.11, "r²SCAN+rVV10": 1.18, "PBEsol": 1.05, "RPBE": 0.83}, "log₁₀ D₀ at 400 °C, with D₀ in m²/s": {"r²SCAN": -6.5, "r²SCAN+rVV10": -6.5, "PBEsol": -6.6, "RPBE": -6.5}}, "log₁₀ of the permeability, in atoms m⁻¹ s⁻¹": {"under P₂": {"100 °C": {"r²SCAN": -7.4, "r²SCAN+rVV10": -4.9, "PBEsol": -2.0, "RPBE": -9.1}, "400 °C": {"r²SCAN": 4.1, "r²SCAN+rVV10": 5.5, "PBEsol": 7.1, "RPBE": 3.2}, "800 °C": {"r²SCAN": 9.6, "r²SCAN+rVV10": 10.4, "PBEsol": 11.4, "RPBE": 8.9}}, "under PH₃ and H₂": {"100 °C": {"r²SCAN": -13.7, "r²SCAN+rVV10": -11.3, "PBEsol": -9.6, "RPBE": -13.3}, "400 °C": {"r²SCAN": 3.1, "r²SCAN+rVV10": 4.4, "PBEsol": 5.3, "RPBE": 3.3}, "800 °C": {"r²SCAN": 11.0, "r²SCAN+rVV10": 11.8, "PBEsol": 12.3, "RPBE": 11.1}}}}, "the lowest form, in r²SCAN": {"form": "The guest is on a site of Au, 0.22 Å from its centre. An atom of Au (3.4 Å from the guest) lies off the sites, or shares one.", "guest's nearest atoms' distances, Å": {"Al": [2.56, 2.56, 2.56, 2.56, 2.78, 2.78, 2.78, 2.78]}, "guest's Bader charge, e": -2.39, "guest's Bader volume, Å³": 30.4, "quanta of the guest's vibrations, meV": [24, 24, 26], "relaxation volume, Å³": 6.2, "strain energy of the fixed cell, eV": 0.01, "atoms around the guest (x y z from it, Å)": "Al 1.54 1.54 -1.35; Al 1.54 -1.54 -1.35; Al -1.54 1.54 -1.35; Al -1.54 -1.54 -1.35; Al 1.56 1.56 1.70; Al 1.56 -1.56 1.70; Al -1.56 1.56 1.70; Al -1.56 -1.56 1.70; Au 0.00 0.00 3.36"}, "the highest saddle for travel in all three dimensions, in r²SCAN": {"on a hop in which": "an atom of Al moves 2.3 Å and the guest moves 2.03 Å", "form": "The guest lies 0.94 Å from the nearest site, which is one of Al. Site with no atom of its own within 0.7 Å: Al (0.9 Å from the guest). An atom of Al (2.3 Å from the guest) lies off the sites, or shares one.", "guest's nearest atoms' distances, Å": {"Al": [2.28, 2.52, 2.52], "Au": [2.4, 2.72, 2.72]}, "guest's Bader charge, e": -1.19, "guest's Bader volume, Å³": 22.3, "quanta of the guest's vibrations across the path, meV": [27, 45], "relaxation volume, Å³": 14.8, "strain energy of the fixed cell, eV": 0.05, "atoms around the guest (x y z from it, Å)": "Al 1.56 -0.53 -1.56; Au -0.96 1.98 0.96; Al 0.61 0.27 2.44; Al -2.44 0.27 -0.61; Au -0.90 -1.31 -2.21; Au 2.21 -1.31 0.90; Al 0.62 -2.94 -0.62; Al 0.65 3.27 -0.66; Al -2.42 0.29 2.42"}, "path": {"about": "These hops can be repeated without end, with any steps between forms that differ by under 0.35 Å, which are taken to have no barrier and aren't listed. Energies here are r²SCAN's with the quicker settings, which can be 0.1 eV or more off, over form A, which is the lowest. A form with no energy wasn't fully relaxed in DFT, and its shape may be a learned potential's. A is in none of these hops, so the barrier includes their forms' height over it, and reaching them from A may cost more.", "forms": {"A": {"energy, eV": 0.0, "form": "The guest is on a site of Au, 0.22 Å from its centre. An atom of Au (3.4 Å from the guest) lies off the sites, or shares one.", "guest's nearest atoms' distances, Å": {"Al": [2.56, 2.56, 2.56, 2.56, 2.78, 2.78, 2.78, 2.78]}}, "B": {"energy, eV": 0.36, "form": "The guest lies 2.09 Å from the nearest site, which is one of Al.", "guest's nearest atoms' distances, Å": {"Al": [2.37, 2.61, 2.61, 2.61, 2.87, 2.87, 2.87], "Au": [2.78, 2.78, 2.78]}}, "C": {"energy, eV": null, "form": "The guest is on a site of Al, 0.25 Å from its centre. An atom of Al (2.6 Å from the guest) lies off the sites, or shares one.", "guest's nearest atoms' distances, Å": {"Au": [2.52, 2.69, 2.69, 2.69], "Al": [2.63, 2.85, 2.85, 2.87]}}}, "hops": [{"from": "B", "to": "C", "in which": "an atom of Al moves 2.3 Å and the guest moves 2.03 Å", "top, eV": 0.9}, {"from": "C", "to": "B", "in which": "an atom of Al moves 2.3 Å and the guest moves 2.03 Å", "top, eV": 0.9}]}, "notes_on_the_results": {"doubts": ["In the lowest interstitial at least one of the host's atoms has left its own site, which may take a high barrier. The values assume that such an atom stays near, though it may go off altogether and leave the guest with a vacancy. By the quicker settings, the guest in the undisturbed crystal lies about 0.4 eV higher, and would have a higher solution energy, a stronger binding to vacancies and perhaps a lower barrier, by up to that much."]}, "run_times": ["a perfect crystal, relaxed in r²SCAN in VASP, 4 runs (1 to 3 atoms): 50 to 234 s each on 32 vCPUs (AMD EPYC, Intel Xeon).", "a perfect crystal, relaxed in PBEsol in VASP, 3 runs (1 to 3 atoms): 27 to 57 s each on 32 vCPUs (AMD EPYC).", "a perfect crystal, relaxed in RPBE in VASP, 3 runs (1 to 3 atoms): 27 to 71 s each on 32 vCPUs (AMD EPYC).", "a perfect crystal, relaxed in r²SCAN+rVV10 in VASP, 3 runs (1 to 3 atoms): 52 to 129 s each on 32 vCPUs (AMD EPYC).", "a reference gas, relaxed in r²SCAN in VASP, with its vibrations, 3 runs (2 to 4 atoms): 186 to 377 s each on 16 vCPUs (AMD EPYC).", "a reference gas, relaxed in PBEsol in VASP, with its vibrations, 3 runs (2 to 4 atoms): 65 to 195 s each on 16 vCPUs (AMD EPYC, Intel Xeon).", "a reference gas, relaxed in RPBE in VASP, with its vibrations, 3 runs (2 to 4 atoms): 90 to 153 s each on 16 vCPUs (AMD EPYC).", "a reference gas, relaxed in r²SCAN+rVV10 in VASP, with its vibrations, 3 runs (2 to 4 atoms): 446 to 859 s each on 16 vCPUs (AMD EPYC).", "single points in r²SCAN and r²SCAN+rVV10 in VASP, with Bader charges by critic2, and r²SCAN's levels on the fine mesh, 4 runs (96 to 97 atoms): 1,192 to 2,326 s each on 32 vCPUs (AMD EPYC, Intel Xeon).", "a PBEsol single point in VASP, on the coarse mesh, 4 runs (96 to 97 atoms): 254 to 308 s each on 16 vCPUs (AMD EPYC).", "a RPBE single point in VASP, on the coarse mesh, 4 runs (96 to 97 atoms): 317 to 441 s each on 16 vCPUs (AMD EPYC, Intel Xeon).", "a search for forms and paths with the learned potential PET-MAD-S 1.6, which only proposes structures (97 atoms): 1,574 s on 8 vCPUs (AMD EPYC).", "a search for forms and paths with the learned potential PET-OMat-S 1.0, which only proposes structures (97 atoms): 1,127 s on 8 vCPUs (AMD EPYC).", "the choice of the next runs, with any further paths from the learned potential PET-MAD-S 1.6, 11 runs: 2 to 212 s each on 4 vCPUs (AMD EPYC, Intel Xeon).", "a r²SCAN single point in VASP, to screen a proposed structure, 22 runs (97 atoms): 233 to 574 s each on 16 vCPUs (AMD EPYC, Intel Xeon).", "a r²SCAN relaxation in VASP, with the guest's force constants, 4 runs (97 atoms): 1,075 to 2,005 s each on 32 vCPUs (AMD EPYC, Intel Xeon).", "a r²SCAN search for a saddle in VASP, with the guest's force constants and a descent to its ends, 3 runs (97 atoms): 784 to 4,093 s each on 32 vCPUs (AMD EPYC, Intel Xeon).", "PBEsol single points in VASP, with and without spin, 2 runs (97 atoms): 676 to 754 s each on 16 vCPUs (AMD EPYC, Intel Xeon)."]}